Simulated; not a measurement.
{"material": "Fm-3m Rb₂PbCl₆(111) on Fm-3m Mg₂Si(111)", "family": "junctions of semiconductors and insulators", "design": {"substrate": "Mg2Si", "film": "Rb2PbCl6", "fit": 1}, "method": "One abrupt interface between two stoichiometric slabs in vacuum, at 0 K, with the film strained to the substrate. Indices are on the axes of each space group's standard setting. Each crystal was relaxed beforehand in r²SCAN+rVV10 in VASP. The learned potential PET-MAD ranked its faces and endings, and with D3 chose the arrangement, and but for magnetic metals and some other magnets set the film's thinning and inner displacements and each slab's far face, which DFT holds as they are. r²SCAN+rVV10 in our DFT code (PAW, 480 eV, dipole correction) relaxed up to 6 Å on each side of the interface, and the same atoms of each slab alone, for up to three pairs of endings. The values are those of the pair with the highest work of separation less the cost of its two cuts, which is the potential's less what the bare slabs gain in DFT. Band edges are those of the unstrained bulk crystals in HSE06, plus any spin–orbit shift from r²SCAN in VASP, lined up by the atoms' potentials in each slab's middle, and followed to the interface along any field there.", "check_against_measurements": {"summary": "The valence offsets were compared with published measurements on 103 pairs, whatever face was measured, and the conduction offsets on 40, many of them derived from measured gaps. They were 0.91 and 0.93 eV off (root mean square). Half of the valence offsets were within 0.38 eV, but 19 missed by over 1 eV, and the worst by 3.9 eV. Sorted afterwards, those with a face that is said to be made neutral by a partly filled plane, or with a warning of a field, did no better than predicting no change, and those with a gap of over 6 eV were about 1.2 eV off. The work and the dipole are unchecked. About a fifth of the library was added after this comparison: most of its magnets, ordered alloys and semimetals, every crystal of over 24 atoms, and those with Pr, Nd or a noble gas.", "properties": {"valence offset": {"bar": "missed, with a mean error in a change of 0.92 eV, against a bar of 0.35 and 1.76 for predicting no change", "least_change_taken_as_resolved": "0.95 eV"}, "conduction offset": {"bar": "missed, with a mean error in a change of 0.70 eV, against a bar of 0.35 and 1.42 for predicting no change", "least_change_taken_as_resolved": "0.95 eV"}}}, "known_limit": "Our DFT code often warns that a k-mesh, which is shifted off Γ, lacks the crystal's symmetry. For 107 bulk crystals with that warning, the HSE06 gaps were within 0.1 eV of VASP's. Its effect on the slabs is untested.", "warnings": ["Nothing tests how far the two crystals would react in time, or whether this interface could be grown. Other faces, endings or oxygen contents can give very different values."], "caution": "Some of these results are doubtful; see the notes after them.", "substrate": {"formula": "Mg2Si", "space_group": "Fm-3m", "lattice_lengths_A": [6.322, 6.322, 6.322], "face": "(111)", "cells_in_the_ending": 1, "outer_planes_before_relaxing": "Mg, Si at 0.9 Å, Mg at 1.8 Å", "on_the_relaxed_bare_face": "each element's outermost atom lies at a depth of 0.0 Å for Mg and 0.7 Å for Si", "hse06_gap_eV": 0.54, "r2scan_rvv10_gap_without_spin_orbit_coupling_eV": 0.4, "spin_orbit_coupling_included": false, "bare_ionisation_energy_eV": 3.43, "bare_electron_affinity_eV": 2.9}, "film": {"formula": "Rb2PbCl6", "space_group": "Fm-3m", "lattice_lengths_A": [10.141, 10.141, 10.141], "face": "(111)", "cells_in_the_ending": 1, "outer_planes_before_relaxing": "RbCl₃, Pb at 1.5 Å, RbCl₃ at 2.9 Å", "on_the_relaxed_bare_face": "each element's outermost atom lies at a depth of 0.0 Å for Cl, 0.2 Å for Rb and 1.5 Å for Pb", "note": "The lattice lengths are the unstrained crystal's, and the bare levels the strained film's.", "hse06_gap_eV": 2.28, "r2scan_rvv10_gap_without_spin_orbit_coupling_eV": 1.46, "spin_orbit_coupling_included": true, "bare_ionisation_energy_eV": 7.77, "bare_electron_affinity_eV": 5.49}, "fit": "3 cells of Rb₂PbCl₆(111) on 7 of Mg₂Si(111), with [11-2] along [2-31], in 121.1 Å² and 255 atoms; the film is strained by −4.8% and −4.8% in the plane and +3.3% along its normal", "values": {"valence_offset_eV": -2.19, "conduction_offset_eV": -0.45, "work_of_separation_J_per_m2": 1.61, "shortest_distance_across_A": 2.31, "interface_dipole_eV": 2.15, "alignment": "staggered (type II), with the lower conduction edge in Rb₂PbCl₆ and the higher valence edge in Mg₂Si"}, "standard_errors": {"valence_offset_eV": 0.2, "conduction_offset_eV": 0.2, "interface_dipole_eV": 0.2}, "definitions": {"valence_offset_eV": "The film's valence edge less the substrate's.", "conduction_offset_eV": "The film's conduction edge less the substrate's.", "work_of_separation_J_per_m2": "The energy to part the interface into two relaxed slabs, with the film still strained.", "shortest_distance_across_A": "The shortest distance between an atom of the substrate and one of the film.", "interface_dipole_eV": "How far joining raises the film's levels against the substrate's, from where a common vacuum level puts them.", "standard_errors": "Rough allowances for tied endings, a field in a slab, charge in r²SCAN's bands or a semimetal's gap on the k-mesh. They aren't statistical, and leave out the method's own error."}, "search": ["the learned potential PET-MAD, with D3's dispersion, relaxed 32 placings, and has a work of separation of 1.81 J/m² for this one", "Mg₂Si ends, before relaxing and in one cell of its face, in Mg, Si at 0.9 Å, Mg at 1.8 Å", "Rb₂PbCl₆ ends, before relaxing and in one cell of its face, in RbCl₃, Pb at 1.5 Å, RbCl₃ at 2.9 Å"], "other_endings": [], "bonding": "shortest distance across 2.31 Å (Cl–Mg, the film's atom first); contacts within 1.17 times their covalent radii and 0.7 Å of both atoms' shortest: Cl–Mg 10.7 per nm² at 2.31–2.50 Å", "structure": {"cell_A": [[-2.235, 11.614, 0.0], [-8.94, -7.743, 0.0], [0.0, 0.0, 64.0]], "symbols": "Mg Si Mg Mg Si Mg Mg Si Mg Mg Si Mg Mg Si Mg Mg Si Mg Mg Si Mg Mg Si Mg Mg Si Mg Mg Si Mg Mg Si Mg Mg Si Mg Mg Si Mg Mg Si Mg Mg Si Mg Mg Si Mg Mg Si Mg Mg Si Mg Mg Si Mg Mg Si Mg Mg Si Mg Mg Si Mg Mg Si Mg Mg Si Mg Mg Si Mg Mg Si Mg Mg Si Mg Mg Si Mg Mg Si Mg Mg Si Mg Mg Si Mg Mg Si Mg Mg Si Mg Mg Si Mg Mg Si Mg Mg Si Mg Mg Si Mg Mg Si Mg Mg Si Mg Mg Si Mg Mg Si Mg Mg Si Mg Mg Si Mg Mg Si Mg Mg Si Mg Mg Si Mg Mg Si Mg Mg Si Mg Mg Si Mg Rb Cl Cl Cl Pb Cl Cl Cl Rb Rb Cl Cl Cl Pb Cl Cl Cl Rb Rb Cl Cl Cl Pb Cl Cl Cl Rb Rb Cl Cl Cl Pb Cl Cl Cl Rb Rb Cl Cl Cl Pb Cl Cl Cl Rb Rb Cl Cl Cl Pb Cl Cl Cl Rb Rb Cl Cl Cl Pb Cl Cl Cl Rb Rb Cl Cl Cl Pb Cl Cl Cl Rb Rb Cl Cl Cl Pb Cl Cl Cl Rb Rb Cl Cl Cl Pb Cl Cl Cl Rb Rb Cl Cl Cl Pb Cl Cl Cl Rb Rb Cl Cl Cl Pb Cl Cl Cl Rb", "substrate_atoms": 147, "positions_from_the_learned_potential_A": [[-6.71, -1.29, 7.75], [-6.71, -3.87, 8.42], [-4.47, -2.58, 9.42], [-6.7, -3.87, 11.2], [-4.47, -2.58, 12.13], [-6.71, -1.29, 13.02], [-4.47, -2.58, 14.85], [-6.71, -1.29, 15.76], [-6.71, -3.87, 16.67], [-6.71, -1.29, 18.5], [-6.71, -3.87, 19.41], [-4.47, -2.58, 20.32], [-6.71, -3.87, 22.15], [-4.47, -2.58, 23.06], [-6.71, -1.29, 23.97], [-4.47, -2.58, 25.8], [-6.72, -1.29, 26.66], [-6.67, -3.79, 27.77], [-6.86, -1.4, 30.45], [-6.56, -4.01, 30.42], [-4.27, -3.13, 31.93], [-8.94, 2.58, 7.75], [-8.94, 0.0, 8.42], [-6.7, 1.29, 9.42], [-8.94, 0.0, 11.2], [-6.7, 1.29, 12.13], [-8.94, 2.58, 13.02], [-6.71, 1.29, 14.85], [-8.94, 2.58, 15.76], [-8.94, 0.0, 16.67], [-8.94, 2.58, 18.5], [-8.94, 0.0, 19.41], [-6.71, 1.29, 20.32], [-8.94, 0.0, 22.15], [-6.71, 1.29, 23.06], [-8.94, 2.58, 23.97], [-6.71, 1.29, 25.8], [-8.96, 2.57, 26.64], [-8.87, -0.02, 27.8], [-8.98, 2.63, 29.46], [-8.97, 0.2, 30.47], [-6.61, 1.62, 31.85], [-4.47, 2.58, 7.75], [-4.47, 0.0, 8.42], [-2.23, 1.29, 9.42], [-4.47, 0.0, 11.2], [-2.23, 1.29, 12.13], [-4.47, 2.58, 13.02], [-2.24, 1.29, 14.85], [-4.47, 2.58, 15.76], [-4.47, 0.0, 16.67], [-4.47, 2.58, 18.5], [-4.47, 0.0, 19.41], [-2.24, 1.29, 20.32], [-4.47, 0.0, 22.15], [-2.24, 1.29, 23.06], [-4.47, 2.58, 23.97], [-2.24, 1.29, 25.8], [-4.47, 2.56, 26.66], [-4.59, -0.06, 27.79], [-4.53, 2.54, 29.52], [-4.52, -0.01, 30.47], [-2.26, 1.22, 31.34], [-6.71, 6.45, 7.75], [-6.71, 3.87, 8.42], [-4.47, 5.16, 9.42], [-6.7, 3.87, 11.2], [-4.47, 5.16, 12.13], [-6.71, 6.45, 13.02], [-4.47, 5.16, 14.85], [-6.71, 6.45, 15.76], [-6.71, 3.87, 16.67], [-6.71, 6.45, 18.5], [-6.71, 3.87, 19.41], [-4.47, 5.16, 20.32], [-6.71, 3.87, 22.15], [-4.47, 5.16, 23.06], [-6.71, 6.45, 23.97], [-4.47, 5.16, 25.8], [-6.7, 6.46, 26.64], [-6.72, 3.86, 27.57], [-6.62, 6.42, 29.44], [-6.75, 3.85, 30.17], [-4.63, 5.08, 31.67], [-8.94, -5.16, 7.75], [-8.94, -7.74, 8.42], [-8.94, 5.16, 9.42], [-11.17, 3.87, 11.2], [-8.94, 5.16, 12.13], [-8.94, -5.16, 13.02], [-8.94, 5.16, 14.85], [-8.94, -5.16, 15.76], [0.0, 0.0, 16.67], [-8.94, -5.16, 18.5], [0.0, 0.0, 19.41], [-8.94, 5.16, 20.32], [0.0, 0.0, 22.15], [-8.94, 5.16, 23.06], [-8.94, -5.16, 23.97], [-8.94, 5.16, 25.8], [-8.92, -5.15, 26.68], [-0.04, 0.02, 27.63], [-8.88, -5.08, 29.61], [-0.05, 0.02, 30.25], [-8.84, 5.08, 31.5], [-2.23, 6.45, 7.75], [-2.23, 3.87, 8.42], [-8.94, -2.58, 9.42], [-2.23, 3.87, 11.2], [-8.94, -2.58, 12.13], [-2.24, 6.45, 13.02], [-8.94, -2.58, 14.85], [-2.24, 6.45, 15.76], [-2.24, 3.87, 16.67], [-2.24, 6.45, 18.5], [-2.24, 3.87, 19.41], [-8.94, -2.58, 20.32], [-2.24, 3.87, 22.15], [-8.94, -2.58, 23.06], [-2.24, 6.45, 23.97], [-8.94, -2.58, 25.8], [-2.21, 6.45, 26.69], [-2.23, 3.87, 27.67], [-2.11, 6.4, 29.73], [-2.29, 3.79, 30.27], [-1.33, 4.1, 32.73], [-2.23, -1.29, 7.75], [-4.47, 7.74, 8.42], [-2.23, 9.03, 9.42], [-4.47, 7.74, 11.2], [-2.23, 9.03, 12.13], [-2.24, -1.29, 13.02], [-2.24, 9.03, 14.85], [-2.24, -1.29, 15.76], [-4.47, 7.74, 16.67], [-2.24, -1.29, 18.5], [-4.47, 7.74, 19.41], [-2.24, 9.03, 20.32], [-4.47, 7.74, 22.15], [-2.24, 9.03, 23.06], [-2.24, -1.29, 23.97], [-2.24, 9.03, 25.8], [-2.26, -1.29, 26.68], [-4.42, 7.73, 27.64], [-2.33, -1.34, 29.56], [-4.42, 7.7, 30.26], [-2.29, 9.15, 31.47], [-0.97, 3.78, 56.05], [-5.38, -0.04, 56.23], [-2.15, 0.58, 56.23], [-4.31, 3.07, 56.25], [-4.68, 5.07, 54.77], [-8.45, -2.7, 53.24], [-2.79, 4.4, 53.23], [-0.6, 1.87, 53.22], [-3.95, 1.19, 53.13], [-4.69, 5.07, 50.22], [-2.42, 2.52, 50.18], [-5.85, 1.86, 50.18], [-3.57, -0.79, 50.19], [-3.95, 1.19, 48.68], [-5.48, -0.13, 47.18], [-2.04, 0.52, 47.18], [-4.32, 3.18, 47.17], [-0.97, 3.77, 47.13], [-3.95, 1.2, 44.18], [-8.38, -2.65, 44.13], [-2.87, 4.44, 44.13], [-0.59, 1.8, 44.14], [-0.97, 3.77, 42.63], [-2.5, 2.45, 41.13], [-8.0, -4.64, 41.13], [-1.34, 5.76, 41.12], [-4.69, 5.06, 41.09], [-1.04, 3.73, 38.4], [-5.44, -0.02, 38.13], [-2.16, 0.35, 37.63], [-4.23, 3.02, 37.48], [-4.88, 5.03, 36.0], [-8.45, -3.0, 33.99], [-2.91, 5.74, 33.4], [-1.59, 1.84, 33.57], [-4.2, 0.78, 35.2], [-3.2, -2.67, 56.05], [-7.62, -6.5, 56.23], [-6.62, 5.74, 56.23], [-6.55, -3.38, 56.25], [-6.92, -1.39, 54.77], [-1.74, -1.41, 53.24], [-5.03, -2.06, 53.23], [-5.07, 7.03, 53.22], [-6.18, -5.26, 53.13], [-6.93, -1.39, 50.22], [-4.66, -3.94, 50.18], [-8.09, -4.59, 50.18], [-8.04, 4.38, 50.19], [-6.18, -5.26, 48.68], [-7.71, -6.58, 47.18], [-6.51, 5.68, 47.18], [-6.56, -3.28, 47.17], [-3.2, -2.68, 47.13], [-6.18, -5.26, 44.18], [-1.68, -1.36, 44.13], [-5.11, -2.01, 44.13], [-5.06, 6.96, 44.14], [-3.2, -2.68, 42.63], [-4.73, -4.0, 41.13], [-3.53, 8.27, 41.13], [-3.58, -0.7, 41.12], [-6.93, -1.39, 41.09], [-5.32, 8.87, 38.42], [-7.72, -6.45, 37.75], [-6.52, 5.69, 37.93], [-6.46, -3.37, 38.15], [-6.9, -1.41, 36.55], [-3.27, 9.42, 33.56], [-4.7, -2.14, 34.01], [-6.34, 6.26, 33.05], [-6.22, -4.96, 35.39], [-7.67, 2.49, 56.05], [-3.15, 6.41, 56.23], [-8.85, -0.71, 56.23], [-2.08, 9.52, 56.25], [-0.21, -0.1, 54.77], [-6.21, 3.75, 53.24], [-9.5, 3.1, 53.23], [-7.3, 0.58, 53.22], [-1.71, 7.64, 53.13], [-0.22, -0.1, 50.22], [-9.13, 1.23, 50.18], [-3.62, 8.31, 50.18], [-1.33, 5.67, 50.19], [-1.71, 7.65, 48.68], [-3.24, 6.32, 47.18], [-8.75, -0.77, 47.18], [-2.09, 9.63, 47.17], [-7.67, 2.48, 47.13], [-1.71, 7.65, 44.18], [-6.15, 3.81, 44.13], [-9.58, 3.15, 44.13], [-7.29, 0.51, 44.14], [-7.67, 2.48, 42.63], [-9.2, 1.16, 41.13], [-5.77, 1.81, 41.13], [-8.05, 4.47, 41.12], [-0.22, -0.1, 41.09], [-7.65, 2.54, 38.46], [-3.12, 6.37, 37.31], [-8.86, -0.82, 38.11], [-1.89, 9.52, 37.64], [-0.16, -0.12, 36.04], [-4.93, 3.03, 33.09], [-9.07, 4.06, 33.58], [-7.29, 0.77, 33.95], [-10.09, -0.1, 35.15]], "relaxed_positions_A": [[-6.71, -1.29, 7.75], [-6.71, -3.87, 8.42], [-4.47, -2.58, 9.42], [-6.7, -3.87, 11.2], [-4.47, -2.58, 12.13], [-6.71, -1.29, 13.02], [-4.47, -2.58, 14.85], [-6.71, -1.29, 15.76], [-6.71, -3.87, 16.67], [-6.71, -1.29, 18.5], [-6.71, -3.87, 19.41], [-4.47, -2.58, 20.32], [-6.71, -3.87, 22.15], [-4.47, -2.58, 23.06], [-6.71, -1.29, 23.97], [-4.47, -2.58, 25.8], [-6.72, -1.29, 26.73], [-6.68, -3.83, 27.73], [-6.79, -1.33, 29.95], [-6.56, -3.99, 30.44], [-4.31, -3.24, 32.03], [-8.94, 2.58, 7.75], [-8.94, 0.0, 8.42], [-6.7, 1.29, 9.42], [-8.94, 0.0, 11.2], [-6.7, 1.29, 12.13], [-8.94, 2.58, 13.02], [-6.71, 1.29, 14.85], [-8.94, 2.58, 15.76], [-8.94, 0.0, 16.67], [-8.94, 2.58, 18.5], [-8.94, 0.0, 19.41], [-6.71, 1.29, 20.32], [-8.94, 0.0, 22.15], [-6.71, 1.29, 23.06], [-8.94, 2.58, 23.97], [-6.71, 1.29, 25.8], [-8.96, 2.57, 26.67], [-8.91, -0.01, 27.76], [-9.0, 2.64, 29.44], [-9.0, 0.16, 30.49], [-6.51, 1.58, 31.94], [-4.47, 2.58, 7.75], [-4.47, 0.0, 8.42], [-2.23, 1.29, 9.42], [-4.47, 0.0, 11.2], [-2.23, 1.29, 12.13], [-4.47, 2.58, 13.02], [-2.24, 1.29, 14.85], [-4.47, 2.58, 15.76], [-4.47, 0.0, 16.67], [-4.47, 2.58, 18.5], [-4.47, 0.0, 19.41], [-2.24, 1.29, 20.32], [-4.47, 0.0, 22.15], [-2.24, 1.29, 23.06], [-4.47, 2.58, 23.97], [-2.24, 1.29, 25.8], [-4.47, 2.57, 26.67], [-4.54, -0.02, 27.74], [-4.51, 2.6, 29.44], [-4.52, 0.06, 30.46], [-2.25, 1.23, 31.41], [-6.71, 6.45, 7.75], [-6.71, 3.87, 8.42], [-4.47, 5.16, 9.42], [-6.7, 3.87, 11.2], [-4.47, 5.16, 12.13], [-6.71, 6.45, 13.02], [-4.47, 5.16, 14.85], [-6.71, 6.45, 15.76], [-6.71, 3.87, 16.67], [-6.71, 6.45, 18.5], [-6.71, 3.87, 19.41], [-4.47, 5.16, 20.32], [-6.71, 3.87, 22.15], [-4.47, 5.16, 23.06], [-6.71, 6.45, 23.97], [-4.47, 5.16, 25.8], [-6.7, 6.45, 26.66], [-6.72, 3.84, 27.56], [-6.62, 6.38, 29.4], [-6.75, 3.8, 30.2], [-4.63, 5.03, 31.78], [-8.94, -5.16, 7.75], [-8.94, -7.74, 8.42], [-8.94, 5.16, 9.42], [-11.17, 3.87, 11.2], [-8.94, 5.16, 12.13], [-8.94, -5.16, 13.02], [-8.94, 5.16, 14.85], [-8.94, -5.16, 15.76], [0.0, 0.0, 16.67], [-8.94, -5.16, 18.5], [0.0, 0.0, 19.41], [-8.94, 5.16, 20.32], [0.0, 0.0, 22.15], [-8.94, 5.16, 23.06], [-8.94, -5.16, 23.97], [-8.94, 5.16, 25.8], [-8.92, -5.15, 26.7], [-0.03, 0.02, 27.63], [-8.87, -5.1, 29.56], [-0.04, 0.02, 30.28], [-8.72, 5.1, 31.63], [-2.23, 6.45, 7.75], [-2.23, 3.87, 8.42], [-8.94, -2.58, 9.42], [-2.23, 3.87, 11.2], [-8.94, -2.58, 12.13], [-2.24, 6.45, 13.02], [-8.94, -2.58, 14.85], [-2.24, 6.45, 15.76], [-2.24, 3.87, 16.67], [-2.24, 6.45, 18.5], [-2.24, 3.87, 19.41], [-8.94, -2.58, 20.32], [-2.24, 3.87, 22.15], [-8.94, -2.58, 23.06], [-2.24, 6.45, 23.97], [-8.94, -2.58, 25.8], [-2.22, 6.45, 26.72], [-2.22, 3.86, 27.65], [-2.19, 6.42, 29.6], [-2.27, 3.8, 30.29], [-1.33, 4.13, 32.79], [-2.23, -1.29, 7.75], [-4.47, 7.74, 8.42], [-2.23, 9.03, 9.42], [-4.47, 7.74, 11.2], [-2.23, 9.03, 12.13], [-2.24, -1.29, 13.02], [-2.24, 9.03, 14.85], [-2.24, -1.29, 15.76], [-4.47, 7.74, 16.67], [-2.24, -1.29, 18.5], [-4.47, 7.74, 19.41], [-2.24, 9.03, 20.32], [-4.47, 7.74, 22.15], [-2.24, 9.03, 23.06], [-2.24, -1.29, 23.97], [-2.24, 9.03, 25.8], [-2.26, -1.28, 26.7], [-4.44, 7.75, 27.64], [-2.34, -1.31, 29.52], [-4.47, 7.72, 30.3], [-2.31, 9.14, 31.55], [-0.97, 3.77, 55.97], [-5.38, -0.06, 56.15], [-2.15, 0.57, 56.14], [-4.32, 3.06, 56.17], [-4.69, 5.05, 54.69], [-8.45, -2.72, 53.15], [-2.79, 4.38, 53.15], [-0.6, 1.86, 53.14], [-3.95, 1.18, 53.05], [-4.7, 5.05, 50.14], [-2.42, 2.5, 50.1], [-5.86, 1.85, 50.09], [-3.57, -0.8, 50.1], [-3.95, 1.18, 48.59], [-5.48, -0.14, 47.1], [-2.04, 0.51, 47.09], [-4.32, 3.16, 47.09], [-0.97, 3.76, 47.05], [-3.95, 1.18, 44.09], [-8.38, -2.66, 44.05], [-2.88, 4.43, 44.05], [-0.59, 1.78, 44.06], [-0.97, 3.76, 42.55], [-2.5, 2.44, 41.05], [-8.0, -4.65, 41.05], [-1.34, 5.74, 41.04], [-4.69, 5.05, 41.0], [-1.01, 3.74, 38.33], [-5.42, -0.02, 38.12], [-2.14, 0.4, 37.77], [-4.21, 3.04, 37.49], [-4.87, 5.04, 36.02], [-8.52, -2.98, 34.15], [-2.93, 5.79, 33.42], [-1.55, 1.85, 33.62], [-4.12, 0.73, 35.27], [-3.2, -2.69, 55.97], [-7.62, -6.51, 56.15], [-6.62, 5.73, 56.14], [-6.55, -3.39, 56.17], [-6.92, -1.4, 54.69], [-1.75, -1.43, 53.15], [-5.03, -2.07, 53.15], [-5.07, 7.02, 53.14], [-6.18, -5.27, 53.05], [-6.93, -1.4, 50.14], [-4.66, -3.95, 50.1], [-8.09, -4.61, 50.09], [-8.04, 4.36, 50.1], [-6.18, -5.27, 48.59], [-7.71, -6.59, 47.1], [-6.51, 5.67, 47.09], [-6.56, -3.29, 47.09], [-3.2, -2.69, 47.05], [-6.19, -5.27, 44.09], [-1.68, -1.37, 44.05], [-5.11, -2.03, 44.05], [-5.06, 6.95, 44.06], [-3.2, -2.69, 42.55], [-4.73, -4.01, 41.05], [-3.53, 8.25, 41.05], [-3.58, -0.71, 41.04], [-6.93, -1.4, 41.0], [-5.34, 8.87, 38.35], [-7.69, -6.48, 37.81], [-6.53, 5.67, 37.94], [-6.46, -3.37, 38.15], [-6.89, -1.41, 36.51], [-3.28, 9.45, 33.63], [-4.68, -2.23, 34.11], [-6.43, 6.13, 33.09], [-6.25, -4.97, 35.44], [-7.67, 2.48, 55.97], [-3.15, 6.4, 56.15], [-8.86, -0.72, 56.14], [-2.08, 9.51, 56.17], [-0.22, -0.11, 54.69], [-6.22, 3.74, 53.15], [-9.5, 3.09, 53.15], [-7.31, 0.57, 53.14], [-1.71, 7.63, 53.05], [-0.23, -0.11, 50.14], [-9.13, 1.21, 50.1], [-3.62, 8.3, 50.09], [-1.34, 5.65, 50.1], [-1.71, 7.63, 48.59], [-3.24, 6.31, 47.1], [-8.75, -0.78, 47.09], [-2.09, 9.62, 47.09], [-7.67, 2.47, 47.05], [-1.72, 7.64, 44.09], [-6.15, 3.79, 44.05], [-9.58, 3.14, 44.05], [-7.3, 0.49, 44.06], [-7.67, 2.47, 42.55], [-9.2, 1.15, 41.05], [-5.77, 1.8, 41.05], [-8.05, 4.45, 41.04], [-0.22, -0.11, 41.0], [-7.65, 2.51, 38.37], [-3.13, 6.39, 37.35], [-8.85, -0.81, 38.1], [-1.92, 9.53, 37.71], [-0.19, -0.11, 36.12], [-4.87, 3.01, 33.17], [-9.15, 4.03, 33.65], [-7.23, 0.76, 34.01], [-10.09, -0.06, 35.2]], "largest_force_eV_per_A": 0.07}, "notes_on_the_results": {"warnings": ["In r²SCAN's narrower gaps the two crystals' bands overlap, so charge that passes between them may make the offsets too small.", "The joined cell has rearranged, moving an atom of Mg in Mg₂Si by 2.3 Å and an atom of Cl in Rb₂PbCl₆ by 2.5 Å, and another search could end elsewhere.", "The crystals have begun to react or mix, and the values include that. These atoms have lost at least half of their shortest bonds to their own crystal, and are bonded to the other: 1 Mg of Mg₂Si (from Si to Cl) and 8 Cl of Rb₂PbCl₆ (from Pb to Mg)."]}, "run_times": ["structure search with the learned potential PET-MAD and D3 (255 atoms): 1,170 s on 16 vCPUs (AMD EPYC).", "r²SCAN+rVV10 potentials and edges of a bulk crystal in our DFT code, 2 runs (3 to 9 atoms): 5 s each on 16 vCPUs (AMD EPYC).", "HSE06 band edges of a bulk crystal in our DFT code, 2 runs (3 to 9 atoms): 6 to 7 s each on 16 vCPUs (AMD EPYC).", "r²SCAN+rVV10 relaxation of a slab in our DFT code, 3 runs (108 to 255 atoms): 84 to 854 s each on 16 vCPUs (AMD EPYC).", "r²SCAN+rVV10 single point of a slab in our DFT code, 3 runs (108 to 255 atoms): 41 to 281 s each on 16 vCPUs (AMD EPYC)."]}